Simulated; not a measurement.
{"property": "local vibrational modes of a defect", "host": "cuprite Cu₂O", "formula": "Cu2O", "defect": "Cl on a site of O paired with N on a site of O", "symbol": "Cl_O–N_O", "charge": "0", "space_group_of_the_host": "Pn-3m", "series": ["Local modes of N on a site of O paired with another defect, in cuprite Cu₂O", "Local modes of Cl_O–N_O in cuprite Cu₂O, by charge", "Local modes of Cl_O–N_O(0) across hosts"], "method": "Every value is calculated by DFT, and not measured, in the plane-wave PAW program VASP 6.6.1, and is in the meta-GGA r²SCAN unless it's under another method's name. The cell has 72 sites, on the lattice of r²SCAN in our DFT code, with one mean-value k-point, a cutoff of 500 eV and the PAW files Cl_GW, Cu_GW, N_GW_new and O_GW_new. Each run began with a rough one in PBEsol. The form and spin that it starts from were the lowest at this charge in HSE06, in a search of many sites, shapes and spins in our DFT code, on an earlier build, in which this charge is stable for some Fermi levels. That leaves out states whose carrier spreads into the host's bands. Such a search misses a lower form in about 4% of cases. r²SCAN relaxed that start, and moved the light atom (N#1) by ±0.02 Å along three axes. The other force constants began as the perfect supercell's in r²SCAN, with guessed springs for new bonds. Those that a local mode needs were then calculated, by further moves along it, until at least 95% of it lay along calculated moves. That analysis is by our own code. To compare methods, the screened hybrid HSE06 and the GGAs PBEsol and RPBE were each set to relax the defect in that cell, and to move it there along the highest of those modes, up to three (only the highest of a degenerate set), allowing for a small change in their shape. All keep that one lattice. Each method's own would change its values. There is no dispersion term, spin–orbit coupling, temperature or zero-point expansion of the lattice.", "lab_check": "For modes of heavier atoms, r²SCAN passed a check against 45 measured lines in semiconductors, with none in an oxide. It found no mode for one. Its harmonic values of the rest were 2.0% off on average and 9% at worst, and its changes between defects in one host were 8% off, with the right sign in 269 of the 270 that were over 3%. HSE06 was about 2% off, and PBEsol and RPBE 3 to 4% too low. Over both H and heavier atoms, 45 isotope shifts were 4.6% off. Most of the measured lines were read in abstracts, reviews and tables, and no mode in a gap of the host's bands was among them.", "known_error": "In 95 defects in oxides, nitrides and other crystals with wide gaps, a cell of about twice this size changed local modes by 0.5% on average and 2.6% at most, but for one that relaxed otherwise. A 2×2×2 k-mesh changed those of about 120 defects by 0.2% on average and 3% at most. Harder PAW files at 950 eV changed 115 defects' modes by 0.5% on average and 7% at most. Moving every atom changed three defects' by at most 0.2%. A mode near a band's edge can count as local in one cell and not in another, and one can be missed if it's weakly localised, above all in a gap, or if it lies mostly on a displaced neighbour. Under 1,000 cm⁻¹ HSE06's values, which come from its forces, are now and then rough. ", "definitions": "A local mode here lies outside the perfect crystal's phonon bands (over 1% above their top, or in a gap and 2.5% clear of them), and has at least 30% of its kinetic energy on the light atoms and their neighbours. The defect's other atoms may have modes of their own, which are given apart, and only where they were calculated and lie over 2% above the bands. The point group is that of the atoms within about 3 Å of the defect, to 0.05 Å. Modes that it makes degenerate are given as one, at their mean, since the cell's shape and its k-points can split them, and can lower the point group too. Wavenumbers are harmonic unless they're called anharmonic, and are for each element's commonest isotope. Whether a mode shows in infrared absorption or Raman scattering isn't calculated. A light atom's force constants and own wavenumbers are with every other atom held, along its three principal axes, and aren't lines of a spectrum. Its quartiles are those of the wavenumbers among which its kinetic energy along that axis is shared once all atoms move. Inside the host's bands these are rough, since they rest mostly on the perfect crystal's force constants, and are no sharp lines. A small v is a vacancy.", "notes": ["In the search r²SCAN preferred a somewhat different structure, so in r²SCAN this one may be metastable.", "HSE06 has no value for a mode that may mix strongly with others in that method, or that it found unstable."], "structure_in_r²SCAN": {"shape": "One N lies on a 4-fold site of O, with 5 Cu at 1.82 to 1.91 Å. One Cl lies 0.72 Å from a 4-fold site of O, with 4 Cu at 2.27 to 2.62 Å. One Cu lies between the sites, with 1 O at 1.89 Å, 1 N at 1.91 Å, 5 Cu at 2.45 to 2.49 Å and 1 Cl at 2.62 Å. A 2-fold site of Cu is empty, 3.35 Å from the N, 1.13 Å from the Cl and 1.80 Å from the Cu. Of the host's other atoms, these have drawn together: Cu–Cu from 3.00 to 2.50 Å.", "point_group": "Cs", "atoms_Å": {"N#1": "0.000 0.000 0.000", "Cu#2": "1.123 -1.018 -1.017", "Cu#3": "1.319 0.918 0.921", "Cu#4": "-0.742 1.050 -1.336", "Cu#5": "-0.741 -1.342 1.041", "Cu#6": "-1.153 1.070 1.075", "Cl#7": "-3.638 0.495 0.494"}, "largest_force_left_eV/Å": 0.008}, "electrons_in_r²SCAN": {"net_spin_μB": 0, "least_gap_within_one_spin_at_the_k_point_eV": 0.71, "energies_of_other_net_spins_above_it_unrelaxed_eV": {"2 μB": 0.8}}, "top_of_the_host's_phonon_bands_in_r²SCAN": "648 cm⁻¹, from the force constants of a perfect cell of 120 sites. Those lack the long-range field of the longest longitudinal optical waves, which may lie higher, or in a gap. Without that field a gap among the optical bands can also close, and a mode in it then isn't listed.", "local_modes": [{"r²SCAN_wavenumber_cm⁻¹": 711, "degeneracy": 1, "lies": "10% above the host's phonon bands", "shares_of_its_kinetic_energy": {"N#1": 0.8, "Cu#2": 0.09, "Cu#6": 0.04}, "moves_for_a_longest_of_1": {"N#1": "-0.59 0.58 0.57", "Cu#2": "0.10 -0.09 -0.09", "Cu#6": "0.05 -0.07 -0.07"}, "changes_of_bonds_with_those_moves": {"N#1–Cu#2": 1.16, "N#1–Cu#3": -0.17, "N#1–Cu#5": -0.15, "N#1–Cu#4": -0.17, "N#1–Cu#6": -1.1}, "direction_of_N#1's_move": "1° from a ⟨111⟩ direction", "isotopes_in_r²SCAN": [{"change": "¹⁵N in place of ¹⁴N at N#1", "no_value": "It then mixes with other modes, or no longer counts as local."}], "by_method_cm⁻¹": {"r²SCAN": 711, "HSE06": 732, "PBEsol": 702, "RPBE": 696}, "methods'_range_as_%_of_their_mean": 5.1}, {"r²SCAN_wavenumber_cm⁻¹": 662, "degeneracy": 1, "lies": "2% above the host's phonon bands, but so near them that the longest longitudinal optical waves, which the cell lacks, may reach it", "shares_of_its_kinetic_energy": {"N#1": 0.77, "Cu#5": 0.07, "Cu#4": 0.07}, "moves_for_a_longest_of_1": {"N#1": "0.01 0.71 -0.71", "Cu#4": "0.06 -0.09 0.10", "Cu#5": "-0.06 -0.10 0.09"}, "changes_of_bonds_with_those_moves": {"N#1–Cu#5": 1.06, "N#1–Cu#4": -1.05}, "direction_of_N#1's_move": "1° from a ⟨110⟩ direction", "isotopes_in_r²SCAN": [{"change": "¹⁵N in place of ¹⁴N at N#1", "no_value": "It then mixes with other modes, or no longer counts as local."}], "by_method_cm⁻¹": {"r²SCAN": 662, "PBEsol": 648, "RPBE": 675}, "methods'_range_as_%_of_their_mean": 4.0}], "modes_above_the_bands_on_the_defect's_other_atoms": [{"r²SCAN_wavenumber_cm⁻¹": 691, "atom_with_the_largest_share": "O (74%), 3.7 Å from the nearest light atom, with Cu at 1.82 Å, Cu at 1.86 Å, Cu at 1.86 Å and Cu at 1.89 Å"}], "light_atoms_in_r²SCAN": [{"atom": "N#1", "neighbours_Å": {"Cu#2": 1.825, "Cu#3": 1.852, "Cu#5": 1.854, "Cu#4": 1.854, "Cu#6": 1.905}, "principal_axes": [{"axis": "-0.58 0.58 0.57", "force_constant_eV/Å²": 23.0, "own_wavenumber_cm⁻¹": 669, "quartiles_cm⁻¹": [710, 710, 710]}, {"axis": "0.01 0.71 -0.71", "force_constant_eV/Å²": 19.5, "own_wavenumber_cm⁻¹": 616, "quartiles_cm⁻¹": [660, 660, 660]}, {"axis": "0.82 0.40 0.41", "force_constant_eV/Å²": 15.9, "own_wavenumber_cm⁻¹": 555, "quartiles_cm⁻¹": [560, 600, 630]}]}], "bonds_by_method_Å": {"mean from N#1 to Cu#2, Cu#3, Cu#5 and Cu#4": {"r²SCAN": 1.846, "HSE06": 1.856, "PBEsol": 1.845, "RPBE": 1.846}}, "host_crystal": {"primitive_cell_Å": ["4.2470 0.0000 0.0000", "0.0000 4.2470 0.0000", "0.0000 0.0000 4.2470"], "supercell_matrices": {"72 sites": [[2, -1, -1], [-2, -1, -1], [1, 1, -2]]}}, "run_times": ["r²SCAN relaxation, force constants and local modes, in VASP, in the small cell (72 atoms): 6,584 s on 16 vCPUs (AMD EPYC).", "HSE06 relaxation and displacements, in VASP, in the small cell (72 atoms): 5,922 s on 32 vCPUs (Intel Xeon).", "PBEsol relaxation and displacements, in VASP, in the small cell (72 atoms): 821 s on 16 vCPUs (Intel Xeon).", "RPBE relaxation and displacements, in VASP, in the small cell (72 atoms): 1,484 s on 16 vCPUs (AMD EPYC).", "r²SCAN single point at another spin, in VASP, in the small cell (72 atoms): 308 s on 16 vCPUs (AMD EPYC)."]}